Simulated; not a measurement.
{"subject": "Segregation of N to the Σ9 (114)[1-10] symmetric tilt boundary of W (bcc)", "series": ["Guests at the Σ9 (114)[1-10] symmetric tilt boundary of W (bcc), in which the guest changes", "N at the grain boundaries of W (bcc), in which the boundary changes", "N at the Σ9 (114)[1-10] symmetric tilt boundary of bcc metals, in which the host changes"], "method": "Plane-wave PAW r²SCAN, at a cutoff of 510 eV, with no spin–orbit coupling, zero-point energy or entropy. The periodic cell has 136 sites and one guest for every 0.85 nm² of the boundary, 9.0 Å from its images. Its size is fixed, and its second boundary, whose atoms are held, is 13.0 Å away. The learned potential PET-MAD proposed forms at the boundary from 68 starts. r²SCAN relaxed 8 of those forms, mostly the likeliest to be lowest. The perfect crystal, in a cell of 128 sites, was searched likewise. The starts had the guest both on sites and in holes, and an atom that it replaces goes to the perfect crystal. A guest beside a vacancy wasn't tried, and a large one may lie lower there. Relaxations ran to 0.015 eV/Å, looser than the program's default, on 4 k-points with a Gaussian smearing of 0.25 eV. Each energy is a single point on 24 k-points, at a smearing of 0.15 eV, with a search for lower electronic states, extrapolated to no smearing. In those the program solves a few k-points and interpolates to the rest, which isn't its default, and the search's trials take a coarser mesh. The other cells' meshes are about as dense. The other methods are such single points on r²SCAN's lowest structures, scaled to their own volume of W: PBEsol (480 eV, lengths × 0.9952) and RPBE (480 eV, lengths × 1.0091). Neighbours are an element's atoms up to 1.25 times as far as its nearest. A segregation energy is a form's energy less that of the guest's lowest form in the perfect crystal, so a negative one means that the boundary binds it. Whether the guest would dissolve or precipitate isn't tested.", "known_errors": "In our tests on 14 cases in metals, twice the area moved the lowest segregation energy by 0.04 eV on average (6% of the mean size, and at most 0.20 eV), and the change in the work of separation by 0.05 eV on average (5% of the mean size, and at most 0.39 eV). Harder searches on other potentials found a form over 0.05 eV lower, in the bulk or at the boundary, in none of 40 random cases, and on the faces in 1 of 40.", "lab_check": "This sort missed its lab check, of segregation energies in metals. Differences between guests' enthalpies in one metal were off by 0.43 eV, or 139% of their measured size. The median of three of our higher-energy boundaries stood for a polycrystal. Ours is the lowest site's energy at 0 K, while a measurement is made hot, and averages over many sites.", "clean_boundary": {"method": "r²SCAN", "crystal": "bcc", "sigma": 9, "disorientation_deg": 38.94, "energy_J_m2": 2.654, "excess_volume_A": 0.35, "work_of_separation_J_m2": 5.47, "roomiest_hole_radius_A": 2.22, "roomiest_hole_radius_in_the_bulk_A": 1.77, "repeat_in_coincidence_cells": 1, "found_by": "A search of 4,197 trials on interatomic potentials, ranked by the learned PET-MAD, varied the grains' slide, the boundary's number of atoms and its repeat, at the crystal's composition. r²SCAN relaxed the lowest candidates, and this is the lowest of those that ended soundly, or the simplest that ties with it."}, "in_the_perfect_crystal": [{"form": "interstitial", "r²SCAN": {"nearest_site_of_the_clean_cell_A": 1.58, "guest_to_neighbours_A": {"W": [1.91, 1.91, 2.21, 2.21, 2.21, 2.21]}, "guest_Voronoi_volume_A3": 9.4, "largest_move_of_the_host_A": 0.33, "guest_Bader_charge_e": -1.66}}, {"form": "in place of W", "r²SCAN": {"site_without_the_guest": {"neighbours": "14 W at a mean 2.92 Å", "Voronoi_volume_A3": 15.9}, "guest_off_that_site_A": 1.36, "guest_to_neighbours_A": {"W": [2.04, 2.14, 2.14, 2.14, 2.14]}, "guest_Voronoi_volume_A3": 13.1, "largest_move_of_the_host_A": 0.23, "guest_Bader_charge_e": -1.5, "above_the_lowest_eV": 0.93}}], "at_the_boundary": [{"form": "interstitial, 1.0 Å from the plane", "such_places_per_nm2": 9.39, "r²SCAN": {"nearest_site_of_the_clean_cell_A": 1.77, "guest_to_neighbours_A": {"W": [2.04, 2.06, 2.08, 2.1, 2.14]}, "guest_Voronoi_volume_A3": 11.5, "largest_move_of_the_host_A": 0.3, "guest_Bader_charge_e": -1.55, "segregation_energy_eV": -2.61}}, {"form": "interstitial, on the plane", "such_places_per_nm2": 4.69, "r²SCAN": {"nearest_site_of_the_clean_cell_A": 2.12, "guest_to_neighbours_A": {"W": [2.19, 2.19, 2.21, 2.21, 2.23, 2.39, 2.41]}, "guest_Voronoi_volume_A3": 10.4, "largest_move_of_the_host_A": 0.16, "guest_Bader_charge_e": -1.59, "segregation_energy_eV": -2.61}}, {"form": "interstitial, 1.1 Å from the plane", "such_places_per_nm2": 9.39, "r²SCAN": {"nearest_site_of_the_clean_cell_A": 1.46, "guest_to_neighbours_A": {"W": [2.04, 2.06, 2.07, 2.11, 2.13]}, "guest_Voronoi_volume_A3": 11.5, "largest_move_of_the_host_A": 0.78, "guest_Bader_charge_e": -1.54, "segregation_energy_eV": -2.55}}, {"form": "interstitial, 1.8 Å from the plane", "such_places_per_nm2": 4.69, "r²SCAN": {"nearest_site_of_the_clean_cell_A": 1.52, "guest_to_neighbours_A": {"W": [2.07, 2.08, 2.18, 2.21, 2.22, 2.22]}, "guest_Voronoi_volume_A3": 10.3, "largest_move_of_the_host_A": 0.57, "guest_Bader_charge_e": -1.62, "segregation_energy_eV": -2.3}}, {"form": "interstitial, 1.7 Å from the plane", "such_places_per_nm2": 4.69, "r²SCAN": {"nearest_site_of_the_clean_cell_A": 1.91, "guest_to_neighbours_A": {"W": [2.07, 2.08, 2.2, 2.22, 2.23, 2.23]}, "guest_Voronoi_volume_A3": 10.4, "largest_move_of_the_host_A": 0.17, "guest_Bader_charge_e": -1.61, "segregation_energy_eV": -2.26}}, {"form": "interstitial, 1.2 Å from the plane", "such_places_per_nm2": 9.39, "r²SCAN": {"nearest_site_of_the_clean_cell_A": 1.76, "guest_to_neighbours_A": {"W": [2.01, 2.05, 2.05, 2.18, 2.28]}, "guest_Voronoi_volume_A3": 11.2, "largest_move_of_the_host_A": 0.26, "guest_Bader_charge_e": -1.5, "segregation_energy_eV": -1.75}}], "lowest_form": {"segregation_energy_eV": {"r²SCAN": -2.61, "PBEsol": -2.53, "RPBE": -2.42}, "agreement": "The methods agree on the sign. In r²SCAN, PBEsol and RPBE the boundary binds the guest. They span 0.19 eV, or 7% of the largest."}, "cohesion": {"method": "The cell is parted at the weakest cut that was found for the clean boundary (others may be as weak) by 13 Å of vacuum, with a dipole correction, and relaxed. The change in the work of separation is the guest's energy on the faces less that in its lowest form at the boundary (Rice and Wang's measure), so a positive one strengthens it and a negative one embrittles it. This is ideal brittle parting, with no plasticity, and it matters only as far as the guest gathers there. r²SCAN relaxed 5 of the potential's forms on the faces.", "lab_check": "This sort passed its lab check, of the sign of a guest's effect on cohesion in metals. Most of those measurements are loose, and the size of the change is unchecked.", "with_the_guest_in_its_lowest_form_on_or_just_under_either_face": {"form": "added, 0.5 Å beyond the outermost plane of a face", "r²SCAN": {"guest_to_neighbours_A": {"W": [2.04, 2.13, 2.13, 2.17]}, "largest_move_of_the_host_A": 0.23, "guest_Bader_charge_e": -1.47, "change_in_work_function_eV": -0.05, "segregation_energy_eV": -4.0}, "change_in_work_of_separation_eV_per_guest": {"r²SCAN": -1.38, "PBEsol": -1.24, "RPBE": -1.37}, "at_this_coverage": {"r²SCAN": {"J_m2": -0.26, "percent_of_the_clean_work": -4.7}}, "agreement": "The methods agree on the sign. In r²SCAN, PBEsol and RPBE it lowers the work of separation of the boundary. They span 0.14 eV, or 10% of the largest."}, "with_the_guest_left_where_that_cut_finds_it": {"form": "added, 0.4 Å beyond the outermost plane of a face", "r²SCAN": {"guest_to_neighbours_A": {"W": [1.92, 1.94, 2.12]}, "largest_move_of_the_host_A": 0.48, "guest_Bader_charge_e": -1.36, "change_in_work_function_eV": 0.01, "segregation_energy_eV": -3.28}, "change_in_work_of_separation_eV_per_guest": {"r²SCAN": -0.66, "PBEsol": -0.57, "RPBE": -0.78}, "at_this_coverage": {"r²SCAN": {"J_m2": -0.12, "percent_of_the_clean_work": -2.3}}, "agreement": "The methods agree on the sign. In r²SCAN, PBEsol and RPBE it lowers the work of this parting, which isn't the easiest. They span 0.21 eV, or 27% of the largest."}}, "structure": {"about": "The lowest form at the boundary, relaxed in r²SCAN, in Å, from the guest outwards. The boundary is normal to z.", "cell": [[8.963, 0.0, 0.0], [0.0, 9.507, 0.0], [0.0, 0.0, 26.092]], "atoms": "N 0.00 0.00 0.00; W 1.43 -1.41 -0.37; W -0.94 1.02 1.52; W -0.94 -0.61 -1.75; W 1.24 1.36 -1.01; W -0.90 -1.67 0.99; W 1.36 -1.19 2.45; W -0.94 2.02 -2.54; W -3.20 -1.15 -0.36; W 1.32 3.03 1.02; W 1.31 -0.11 -3.27; W -0.93 -3.34 -1.05; W -3.18 1.44 -1.07; W 1.33 1.43 3.11; W -0.94 3.58 -0.34; W 3.57 0.93 1.35; W -0.91 -0.64 3.84; W 1.31 -2.79 -2.55; W 3.55 -0.63 -1.76; W -3.14 -1.18 2.41; W 3.61 -1.75 1.04; W 1.32 -3.82 1.43; W -0.92 3.60 2.44; W -3.17 3.01 1.03; W -3.18 -0.08 -3.28; W -0.92 -3.32 3.07; W 1.31 4.13 -1.73; W -3.18 1.43 3.13; W -0.94 -2.22 -4.02; W 3.54 1.99 -2.49; W -0.93 0.42 -4.75; W -3.16 -2.76 -2.51; W 1.31 2.54 -4.00; W 3.60 -3.35 -1.07; W 3.55 3.58 -0.35; W -0.92 1.98 4.60; W -3.11 -3.82 1.33; W 3.57 -0.65 3.85; W -3.17 4.13 -1.73; W 1.33 -0.12 5.35; W 1.33 -2.78 4.59; W 3.56 3.57 2.42; W -3.18 2.55 -4.02; W -0.93 4.66 -3.27; W 1.33 4.12 3.84; W 3.58 -3.35 3.11; W 3.56 -2.22 -4.02; W 1.31 -1.69 -5.50; W 3.54 0.43 -4.75; W 3.56 1.98 4.59; W -3.16 -0.13 5.35; W -3.15 -2.78 4.58; W -0.93 3.07 -5.50; W 1.31 0.96 -6.24; W -3.16 4.11 3.84; W -0.92 -2.25 6.07; W -3.17 -1.68 -5.50; W 1.31 -4.34 -4.75; W 1.32 2.51 6.08; W 3.55 4.66 -3.27; W -0.92 0.39 6.82; W -3.17 0.96 -6.24; W -0.92 4.63 5.35; W -0.93 -1.15 -7.00; W -3.17 -4.33 -4.75; W 3.55 3.07 -5.49; W -3.16 2.51 6.08; W -0.93 -3.80 -6.25; W 3.57 -2.25 6.07; W 3.56 0.39 6.83; W 1.32 -1.73 7.58; W -0.93 1.48 -7.72; W 3.57 4.63 5.35; W 3.55 -1.15 -6.99; W 1.31 3.60 -6.99; W 3.55 -3.80 -6.25; W 1.32 -4.36 6.82; W -0.92 3.03 7.58; W -3.16 -1.73 7.58; W 1.32 0.91 8.32; W -3.17 3.60 -6.99; W 1.31 -3.28 -7.72; W 1.31 -0.61 -8.48; W 3.55 1.48 -7.72; W -3.16 -4.37 6.82; W 3.56 3.03 7.58; W -3.16 0.91 8.32; W -3.17 -3.28 -7.72; W -3.17 -0.61 -8.48; W -0.92 -1.21 9.06; W -0.92 -3.84 8.32; W -0.93 4.14 -8.48; W 1.31 2.01 -9.22; W -0.93 -2.74 -9.22; W 3.56 -1.21 9.06; W 1.32 3.54 9.06; W 3.56 -3.84 8.32; W -0.92 1.42 9.80; W -3.17 2.01 -9.22; W -0.93 -0.05 -9.96; W 3.55 4.14 -8.48; W -3.16 3.54 9.06; W 3.55 -2.74 -9.22; W 1.32 -3.34 9.80; W 3.56 1.42 9.80; W 3.55 -0.05 -9.96; W 1.32 -0.68 10.56; W -3.16 -3.33 9.79; W 1.31 -2.20 -10.63; W -0.93 2.56 -10.63; W -3.16 -0.68 10.56; W 1.31 4.71 -9.96; W -3.17 -2.20 -10.63; W -0.92 4.08 10.56; W -3.17 4.71 -9.96; W 3.56 2.56 -10.63; W 1.32 1.94 11.32; W -0.92 -2.81 11.32; W 1.31 0.42 -11.73; W 3.56 4.08 10.56; W -3.16 1.94 11.32; W -0.92 -0.10 12.00; W -3.17 0.42 -11.73; W -0.93 -1.67 -12.03; W 3.56 -2.81 11.32; W 1.31 3.09 -12.03; W 3.56 -0.11 12.00; W -0.93 -4.33 -11.73; W 3.56 -1.67 -12.03; W -3.17 3.09 -12.03; W 1.32 4.65 12.00; W 1.31 -2.28 12.71; W -0.93 2.47 12.71; W 3.56 -4.33 -11.73; W -3.16 4.65 12.00; W -3.17 -2.28 12.71; W 3.56 2.47 12.71"}, "run_times": ["relaxations with the learned potential PET-MAD, which propose the guest's sites, 4 runs (128 to 136 atoms): 81 to 241 s each on 16 vCPUs (AMD EPYC).", "r²SCAN relaxation, 15 runs (128 to 137 atoms): 126 to 1,408 s each on 8 vCPUs (AMD EPYC, Intel Xeon).", "r²SCAN single point, with a search for lower electronic states, in the DFT code, 3 runs (128 to 129 atoms): 486 to 1,321 s each on 16 vCPUs (AMD EPYC, Intel Xeon).", "PBEsol stresses of the perfect crystal, for its lattice, in the DFT code (1 atoms): 4 s on 16 vCPUs (AMD EPYC).", "PBEsol single point, with a search for lower electronic states, in the DFT code, 6 runs (129 to 137 atoms): 17 to 51 s each on one H100.", "PBEsol single point, with a search for lower electronic states, in the DFT code (128 atoms): 142 s on 16 vCPUs (Intel Xeon).", "RPBE stresses of the perfect crystal, for its lattice, in the DFT code (1 atoms): 5 s on 16 vCPUs (AMD EPYC).", "RPBE single point, with a search for lower electronic states, in the DFT code, 7 runs (128 to 137 atoms): 15 to 43 s each on one H100.", "r²SCAN single point, with a search for lower electronic states, in the DFT code, 2 runs (136 atoms): 59 to 91 s each on one H200.", "r²SCAN single point, with a search for lower electronic states, in the DFT code, 8 runs (137 atoms): 47 to 165 s each on one H100.", "r²SCAN relaxation (136 atoms): 17 s on one H200.", "r²SCAN relaxation, 8 runs (135 to 137 atoms): 21 to 30 s each on one H100."]}